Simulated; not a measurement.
{"property": "nucleation of a metal on a surface: a small cluster, flat against heaped", "metal": "Zn", "atoms": 6, "substrate": "monolayer WS₂", "series": ["Zn clusters on monolayer WS₂, by the number of atoms", "Clusters of 6 atoms on monolayer WS₂, by the metal", "Clusters of 6 Zn atoms, by the substrate"], "slab": "It's one free-standing layer. Its cell has 48 atoms.", "method": "Plane-wave PAW DFT, with a dipole correction, a 2×2 k-mesh and 0.03 eV of Gaussian smearing, from which the energies are extrapolated to none. r²SCAN+rVV10 (cutoff 450 eV) chose the structures. PBEsol (420 eV) and rev-vdW-DF2 (420 eV) relaxed those again wherever they give a value, with no wider search. Each of these has its own lattice constant. HSE06+D3(BJ) (420 eV) gives single points on r²SCAN+rVV10's structures. In the DFT code each final energy had a search for lower electronic states with collinear spins, which doesn't try every magnetic order. There is no spin–orbit, zero-point or thermal term, and no vibrations were calculated. The free atom is in each method's lowest state, which needn't be the real atom's.", "search": "The learned potentials PET-MAD-S v1.6.0 and PET-OMat-S v1.0.0 (with D3) and a third one relaxed 490 random, grown and altered starts, and any that split or came within 4.3 Å of its periodic image was dropped. r²SCAN+rVV10 at 450 eV on a 1×1 k-mesh shifted off Γ began to relax 18 of their low structures, and went on with 7, of which 3 had the full settings. A potential also chose some of the relaxations' steps, but every structure here ends on DFT's own forces (at most 0.06 eV/Å, or 0.08 in the other relaxed methods).", "definitions": "A cluster is heaped if an atom sits on top of others, or stands over 1.2 Å above one and clearly further from the slab, so an upright one counts. Any other is called flat, and can be tilted, puckered or even three-dimensional. Either may be a saddle. One under which a bond of the slab has parted counts apart, as reacted. Reactions, alloying and defects weren't searched for. But for their difference, the energies are of the lower of flat and heaped, and a positive binding is a gain.", "known_errors": "This method missed our own marks against measurements. In r²SCAN+rVV10, dimers' binding on metals had a median error of 47% (0.09 eV; always guessing the measured median gives 34%), too strong in 6 of 14, with the right sign in 10 of 11 changes over 0.1 eV. Lone atoms' binding, nearly all on metals, had a median error of 26% (0.53 eV; always guessing the measured median gives 15%), too strong in 21 of 26, with the right sign in 48 of 62 changes over 0.1 eV. Whether the flat cluster of six is the lower gave the observed wetting in 50 of 59 pairs, and wrongly said 'wets' in 9 and 'does not wet' in 0, while guessing that metals alone are wetted gets 50. No nitride, silica or passivated face was among these. A search of twice the effort from another seed, on 25 random pairs of this sort, ended over 0.1 eV lower for 8 of 129 structures and as much higher for 1 (by at most 1.2 eV, or 11% of that one's binding against free atoms). It found 6 forms that the first hadn't, and missed 3. With a denser mesh (and a metal one layer thicker) or a wider sheet, the binding per atom of 12 clusters of four against free atoms moved by at most 0.09 eV (2%). Heaped less flat moved by at most 0.11 eV (10% of its mean size), but for one case whose new search missed the lowest heap, by 2.0 eV.", "doubts": ["Some of these results are doubtful; see the notes after them."], "energies_eV": {"heaped less flat, for the whole cluster (positive if flat is lower)": {"r²SCAN+rVV10": 0.24, "PBEsol": 0.24, "rev-vdW-DF2": 0.2, "HSE06+D3(BJ)": 0.37}, "binding per atom, against lone adatoms": {"r²SCAN+rVV10": 0.42, "PBEsol": 0.43, "rev-vdW-DF2": 0.2, "HSE06+D3(BJ)": 0.18}, "binding of the last atom, against a lone adatom": {"r²SCAN+rVV10": 0.8, "PBEsol": 0.78, "rev-vdW-DF2": 0.45}, "energy per atom over the bulk metal": {"r²SCAN+rVV10": 1.1, "PBEsol": 1.03, "rev-vdW-DF2": 0.75}, "binding per atom, against free atoms": {"r²SCAN+rVV10": 0.58, "PBEsol": 0.55, "rev-vdW-DF2": 0.35, "HSE06+D3(BJ)": 0.57}, "binding against two clusters, of 4 and 2 atoms": {"r²SCAN+rVV10": 0.99, "PBEsol": 0.95, "rev-vdW-DF2": 0.54, "HSE06+D3(BJ)": 0.89}, "binding against two clusters, of 3 and 3 atoms": {"r²SCAN+rVV10": 0.94, "PBEsol": 0.87, "rev-vdW-DF2": 0.51}}, "agreement_on_the_sign": {"heaped less flat, for the whole cluster (positive if flat is lower)": "all 4 DFT methods agree", "binding per atom, against lone adatoms": "all 4 DFT methods agree"}, "structures_in_r²SCAN+rVV10": {"surface_cell_ang": [[12.68, 0.0], [6.34, 10.98]], "flat": {"shape": "planar", "raised_atoms": 0, "distances_between_neighbours_ang": [2.54, 2.54, 2.54, 2.54, 2.55, 2.55, 2.81, 2.84, 2.93], "each_atom's_nearest_in_the_slab_ang": ["S 3.06, S 3.07, S 3.25", "S 2.99", "S 3.06, S 3.10, S 3.21", "S 3.00", "S 3.07, S 3.10, S 3.22", "S 3.00"], "heights_over_the_clean_slab's_highest_atom_but_H_ang": [2.53, 2.75, 2.53, 2.8, 2.54, 2.78], "largest_move_of_a_slab_atom_but_H_ang": 0.04, "bader_charge_e": 0.51, "atoms'_Hirshfeld_moments_muB": [0.0, 0.0, 0.0, 0.0, 0.0, 0.0], "moment_of_the_cell_muB": 0.0, "highest_filled_and_lowest_empty_level_on_the_mesh_from_the_vacuum_eV": [-5.02, -3.66], "binding_within_the_cluster_lifted_off_and_frozen_eV": 1.71, "binding_of_that_frozen_cluster_to_the_slab_eV": 1.79, "distance_to_its_periodic_image_ang": 7.6, "atoms_from_its_middle_ang": ["Zn 0.01 1.59 -0.13", "Zn 2.54 1.46 0.10", "Zn -1.48 -0.83 -0.12", "Zn -0.02 -2.89 0.14", "Zn 1.45 -0.83 -0.11", "Zn -2.51 1.49 0.12"], "nearest_slab_atoms_ang": ["S 1.56 0.88 -2.66", "S 0.00 -1.83 -2.66", "S -1.57 0.88 -2.66", "S -3.17 -1.85 -2.65", "S 3.16 -1.85 -2.65", "S 0.00 3.63 -2.65"]}, "heaped": {"shape": "three-dimensional", "raised_atoms": 1, "distances_between_neighbours_ang": [2.53, 2.53, 2.58, 2.59, 2.6, 2.6, 2.6, 2.65, 2.83], "each_atom's_nearest_in_the_slab_ang": ["S 2.99, S 3.34", "S 3.39", "S 3.06, S 3.18", "S 5.22", "S 2.94, S 3.24, S 3.37", "S 3.03"], "heights_over_the_clean_slab's_highest_atom_but_H_ang": [2.67, 3.29, 2.67, 5.0, 2.58, 2.87], "largest_move_of_a_slab_atom_but_H_ang": 0.02, "bader_charge_e": 0.38, "atoms'_Hirshfeld_moments_muB": [0.0, 0.0, 0.0, 0.0, 0.0, 0.0], "moment_of_the_cell_muB": 0.0, "highest_filled_and_lowest_empty_level_on_the_mesh_from_the_vacuum_eV": [-4.86, -3.74], "binding_within_the_cluster_lifted_off_and_frozen_eV": 2.16, "binding_of_that_frozen_cluster_to_the_slab_eV": 1.1, "distance_to_its_periodic_image_ang": 7.8, "atoms_from_its_middle_ang": ["Zn -1.00 -2.18 -0.51", "Zn -1.57 0.33 0.11", "Zn -0.28 2.43 -0.51", "Zn 0.10 1.31 1.82", "Zn 1.53 -2.23 -0.60", "Zn 1.23 0.33 -0.31"], "nearest_slab_atoms_ang": ["S 0.24 -1.65 -3.18", "S 1.84 1.08 -3.18", "S 0.25 3.83 -3.17", "S -1.34 1.08 -3.19", "S 3.42 -1.66 -3.18", "S -2.92 -1.66 -3.18", "S 1.83 -4.39 -3.17"]}}, "states_in_HSE06+D3(BJ)": {"flat": {"moment_of_the_cell_muB": 0.0, "highest_filled_and_lowest_empty_level_on_the_mesh_from_the_vacuum_eV": [-4.95, -3.35]}, "heaped": {"moment_of_the_cell_muB": 0.0, "highest_filled_and_lowest_empty_level_on_the_mesh_from_the_vacuum_eV": [-4.78, -3.46]}, "clean slab": {"band_edges_from_the_vacuum_on_a_3x3_mesh_through_Gamma_eV": [-6.12, -3.79]}, "D3's_part_of_heaped_less_flat_which_can_jump_with_coordination_eV": 0.33}, "beyond_DFT": "RPA single points on r²SCAN+rVV10's structures put the heaped cluster +0.21 eV from the flat one. They take PBEsol's orbitals without spin, a cutoff of 570 eV, a screening cutoff of 300 eV and the same k-mesh, and their convergence in those wasn't tested.", "lone_adatom": {"binding_against_the_free_atom_eV": {"r²SCAN+rVV10": 0.17, "PBEsol": 0.12, "rev-vdW-DF2": 0.15, "HSE06+D3(BJ)": 0.39}, "in_r²SCAN+rVV10": {"each_atom's_nearest_in_the_slab_ang": ["S 3.51"], "heights_over_the_clean_slab's_highest_atom_but_H_ang": [2.99], "largest_move_of_a_slab_atom_but_H_ang": 0.0, "bader_charge_e": 0.05, "atoms'_Hirshfeld_moments_muB": [0.0], "moment_of_the_cell_muB": 0.0, "highest_filled_and_lowest_empty_level_on_the_mesh_from_the_vacuum_eV": [-5.83, -3.73]}}, "free_atom's_unpaired_electrons": {"r²SCAN+rVV10": 0.0, "PBEsol": 0.0, "rev-vdW-DF2": 0.0, "HSE06+D3(BJ)": 0.0}, "bulk_metal_cohesive_energy_eV": {"r²SCAN+rVV10": 1.69, "PBEsol": 1.58, "rev-vdW-DF2": 1.1}, "clean_slab_in_r²SCAN+rVV10": {"band_edges_from_the_vacuum_on_a_3x3_mesh_through_Gamma_eV": [-5.95, -3.98]}, "other_runs": "Those of the lone adatom, the clean slab and the other references are in this pair's record of two atoms, and each smaller cluster's in its own.", "notes_on_the_results": {"doubts": ["With 5 and 6 Zn a learned potential gave a lower structure that came too near its periodic image, such as an endless chain, so a larger cell may hold a lower and longer shape."]}, "run_times": ["relaxations with a learned potential, and not DFT, 5 runs (54 atoms): 1 to 6 s each on one shared H100.", "search for a cluster's structures on the learned potential PET-MAD-S v1.6.0 (54 atoms): 471 s on 8 vCPUs (AMD EPYC).", "search for a cluster's structures on the learned potential PET-OMat-S v1.0.0 (54 atoms): 190 s on 8 vCPUs (AMD EPYC).", "r²SCAN+rVV10 points of a first look at a cluster, in the DFT code, 9 runs (54 atoms): 54 to 278 s each on 8 vCPUs (AMD EPYC, AMD EPYC 9755, Intel Xeon).", "r²SCAN+rVV10 points of a first look at a cluster (first steps chosen on PET-MAD-S v1.6.0, corrected to them), in the DFT code, 5 runs (54 atoms): 86 to 117 s each on 8 vCPUs (AMD EPYC, AMD EPYC 9755, Intel Xeon).", "r²SCAN+rVV10 points of a first look at a cluster (first steps chosen on PET-OMat-S v1.0.0, corrected to them), in the DFT code, 4 runs (54 atoms): 72 to 362 s each on 8 vCPUs (AMD EPYC, AMD EPYC 9755, Intel Xeon).", "r²SCAN+rVV10 points that relax a cluster, in the DFT code, 7 runs (54 atoms): 64 to 327 s each on 8 vCPUs (AMD EPYC, Intel Xeon).", "r²SCAN+rVV10 points that relax a cluster, with the search for lower states, in the DFT code, 3 runs (54 atoms): 327 to 658 s each on 16 vCPUs (AMD EPYC, Intel Xeon).", "PBEsol points that relax a cluster, with the search for lower states, in the DFT code, 2 runs (54 atoms): 48 to 71 s each on 16 vCPUs (AMD EPYC).", "rev-vdW-DF2 points that relax a cluster, with the search for lower states, in the DFT code, 2 runs (54 atoms): 101 to 158 s each on 16 vCPUs (Intel Xeon).", "HSE06+D3(BJ) single point of a cluster on its slab, with the search for lower states, in the DFT code, 2 runs (54 atoms): 462 to 1,398 s each on 32 vCPUs (AMD EPYC, Intel Xeon).", "r²SCAN+rVV10 single points of a cluster lifted off its slab, with the search for lower states, in the DFT code, 2 runs (6 atoms): 165 to 167 s each on 8 vCPUs (Intel Xeon).", "RPA single points on PBEsol's orbitals in the DFT code (54 atoms): 6,517 s on one H100."]}